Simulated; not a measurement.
{"property": "segregation of a dopant, solute or vacancy to a planar fault", "host": "WSi2", "host_structure": "C11b", "fault": "stacking fault on (1 1 0), with a shift of 1/4[1 -1 1]", "guest": "In on a site of Si", "series": ["Guests on sites of Si at the stacking fault on (1 1 0), with a shift of 1/4[1 -1 1] in C11b WSi2"], "definition": "A segregation energy is that of the cell with the guest at a site, less that with it at the reference, 12.5 Å from the fault's middle. A negative one means that the fault binds the guest.", "method": "r²SCAN, with plane waves and PAW, in a fixed periodic cell of 132 sites, in which the faults lie 25 Å apart and the guest 9.0 Å from its images. The learned potential PET-MAD, which knows no charge, relaxed 15 starts, with the guest or its neighbours pushed off each site. r²SCAN relaxed every atom, from each ideal site, keeping each start's symmetry. The plane waves faded out smoothly about a cutoff of 360 eV, with Gaussian smearing of 0.2 eV, and energies are taken to zero width. It was relaxed on 3×3×1 k-points, and its energy is on 8×8×2. The DFT code's search for lower electronic states ran on each final structure, on the coarser mesh, and included magnetic ones. PBEsol and RPBE repeated the main sites as single points on r²SCAN's structures, at 330 and 330 eV. The structures were scaled by 0.999 for PBEsol and 1.011 for RPBE, which brings the pure host to that functional's own volume. There is no spin–orbit coupling, and no vibration or temperature. Neighbours are listed out to 3.15 Å, or to 1.22 times the nearest one's distance if that is more.", "known_errors": "These segregation energies haven't been checked against measurements. Wider or longer cells, or denser k-meshes, moved the energies of ten substitutional solutes in nonmagnetic elemental metals by 0.005 eV (5%) on average, and at most by 0.02. Larger cells weren't tried in compounds. A search with three times the starts and no symmetry changed one of 13 cases drawn at random, none of them an interstitial, by over 0.01 eV. That was Ni in TiN, by 0.06, which can leave its site in several directions. A metal's expansion is an estimate, corrected by the finer mesh's stress and a guessed stiffness, and can differ by 0.05 Å from its relaxed structure's.", "segregation_energy_on_the_site_nearest_the_fault's_middle_eV": {"r2SCAN": -0.077, "PBEsol": -0.081, "RPBE": -0.072}, "agreement": "The methods agree on the sign. They span 0.009, or 12% of their mean size.", "sites": [{"height_ang": 1.11, "segregation_energy_eV": {"r2SCAN": -0.077, "PBEsol": -0.081, "RPBE": -0.072}, "r2SCAN": {"without_the_guest": {"neighbours_ang": "2 Si at 2.577, 2 W at 2.591, 2 W at 2.609, 1 Si at 2.612, 1 Si at 2.622, 1 Si at 2.634, 1 W at 2.636", "bader_charge_e": -0.04}, "neighbours_ang": "1 Si at 2.647, 1 Si at 2.657, 2 Si at 2.665, 1 W at 2.679, 1 Si at 2.684, 2 W at 2.695, 1 W at 2.702, 1 W at 2.734, 1 Si at 3.169, 2 Si at 3.176, 1 Si at 3.212", "move_off_the_site_ang": 0.02, "bader_charge_e": 0.3, "segregation_on_the_coarser_mesh_eV": -0.075}}, {"height_ang": -3.38, "segregation_energy_eV": {"r2SCAN": -0.003, "PBEsol": -0.008, "RPBE": -0.004}, "r2SCAN": {"without_the_guest": {"neighbours_ang": "1 Si at 2.577, 2 W at 2.603, 3 W at 2.612, 1 Si at 2.612, 1 Si at 2.625, 2 Si at 2.632", "bader_charge_e": -0.04}, "neighbours_ang": "1 Si at 2.633, 1 W at 2.659, 1 Si at 2.664, 3 Si at 2.670, 2 W at 2.717, 1 W at 2.723, 1 W at 2.729, 2 Si at 3.196, 1 Si at 3.202, 1 Si at 3.210", "move_off_the_site_ang": 0.05, "bader_charge_e": 0.28, "segregation_on_the_coarser_mesh_eV": 0.005}}, {"height_ang": -5.65, "segregation_energy_eV": {"r2SCAN": -0.049}, "r2SCAN": {"without_the_guest": {"neighbours_ang": "1 Si at 2.570, 3 W at 2.608, 2 W at 2.617, 4 Si at 2.631", "bader_charge_e": -0.03}, "neighbours_ang": "1 Si at 2.630, 1 W at 2.660, 3 Si at 2.669, 1 Si at 2.678, 2 W at 2.715, 1 W at 2.730, 1 W at 2.743, 4 Si at 3.203", "move_off_the_site_ang": 0.05, "bader_charge_e": 0.3, "segregation_on_the_coarser_mesh_eV": -0.044}}, {"height_ang": -10.19, "segregation_energy_eV": {"r2SCAN": -0.005}, "r2SCAN": {"without_the_guest": {"neighbours_ang": "1 Si at 2.577, 5 W at 2.612, 4 Si at 2.629", "bader_charge_e": -0.04}, "neighbours_ang": "1 Si at 2.635, 1 W at 2.659, 2 Si at 2.666, 2 Si at 2.675, 2 W at 2.716, 2 W at 2.733, 4 Si at 3.202", "move_off_the_site_ang": 0.04, "bader_charge_e": 0.29, "segregation_on_the_coarser_mesh_eV": -0.004}}, {"height_ang": 12.46, "role": "the reference", "stands_at_eV": 0.0, "r2SCAN": {"without_the_guest": {"neighbours_ang": "1 Si at 2.577, 5 W at 2.612, 4 Si at 2.628", "bader_charge_e": -0.04}, "neighbours_ang": "1 Si at 2.635, 1 W at 2.659, 2 Si at 2.666, 2 Si at 2.675, 2 W at 2.716, 2 W at 2.733, 4 Si at 3.202", "move_off_the_site_ang": 0.04, "bader_charge_e": 0.29}}], "relaxation_volume_at_the_reference_from_the_cell's_pressure_r2SCAN_ang3": 9.2, "clean_fault_r2SCAN": {"energy_mJ_per_m2": 518, "expansion_along_the_normal_ang": -0.06, "volume_for_each_site_ang3": 13.38}, "perfect_crystal_r2SCAN": {"space_group": "I4/mmm (139)", "unstrained_cell_to_which_the_indices_refer": {"a_ang": 3.211, "b_ang": 3.211, "c_ang": 7.804, "alpha": 90.0, "beta": 90.0, "gamma": 90.0}, "bulk_modulus_at_fixed_shape_and_sites_GPa": 237}, "structures_r2SCAN": {"about": "The atoms are those nearest the guest, in Å from it, with z along the fault's normal.", "cell_ang": [[9.029, 0.0, 0.0], [4.46, 7.85, 0.0], [-2.257, 0.0, 24.918]], "at_a_height_of_1.11_ang": ["In 0.000 0.000 0.000", "Si 2.290 -1.326 -0.011", "Si -0.028 -1.321 -2.306", "Si 1.143 0.682 2.309", "Si -2.326 -1.301 0.007", "W 2.309 1.360 -0.004", "Si -0.067 2.683 -0.027", "W 0.009 -2.693 -0.021", "W -0.036 1.374 -2.321", "W -1.187 -0.666 2.334", "W -2.366 1.369 -0.006", "Si 2.250 0.016 -2.232", "Si 1.099 -1.955 2.249", "Si -2.257 0.018 -2.235", "Si -1.181 1.963 2.251", "W -2.267 -2.593 -2.252", "Si 2.203 2.649 -2.251", "W 3.369 -0.651 2.275", "Si -1.118 -3.262 2.258", "W 1.077 3.284 2.253", "W 2.269 -2.602 -2.272", "Si -3.412 0.671 2.265", "Si -2.311 2.650 -2.257", "Si 3.348 1.974 2.262", "Si 4.501 0.024 -0.013", "Si 2.238 3.922 -0.013", "Si 2.261 -3.922 -0.015", "Si -3.412 -1.960 2.277", "Si -0.038 0.004 4.547", "W 1.110 -0.635 -4.519"], "at_the_reference": ["In 0.000 0.000 0.000", "Si -2.278 -1.326 0.000", "W 2.298 1.337 0.000", "Si -0.030 2.666 0.000", "Si 2.303 -1.344 0.000", "Si 1.134 0.660 2.331", "Si 1.134 0.661 -2.331", "W -0.007 -2.716 0.000", "W -2.365 1.336 0.000", "W -1.190 -0.693 2.361", "W -1.190 -0.692 -2.360", "Si -1.180 1.929 2.267", "Si -1.180 1.929 -2.267", "Si 1.094 -1.980 2.267", "Si 1.094 -1.979 -2.267", "W 1.076 3.258 2.291", "W 1.076 3.259 -2.290", "W 3.365 -0.674 2.291", "W 3.365 -0.673 -2.290", "Si -1.127 -3.286 -2.281", "Si -3.413 0.643 2.281", "Si -1.126 -3.286 2.281", "Si -3.414 0.644 -2.281", "Si 2.207 3.900 0.000", "Si 4.481 -0.008 0.000", "Si 3.347 1.948 2.275", "Si 3.347 1.948 -2.275", "Si -3.411 -1.985 2.286", "Si -3.411 -1.985 -2.286", "Si -0.041 -0.023 -4.565"]}, "run_times": ["r²SCAN relaxation of the perfect crystal, in the DFT code (3 atoms): 45 s on 8 vCPUs (AMD EPYC).", "a search of a boundary's structures on the learned potential PET-MAD (33 atoms): 40 s on 16 vCPUs (Intel Xeon).", "r²SCAN relaxation of a fault, with single points of it and of the perfect crystal, in the DFT code (33 atoms): 418 s on 16 vCPUs (AMD EPYC).", "a search of a guest's sites and forms on the learned potential PET-MAD (132 atoms): 58 s on 16 vCPUs (AMD EPYC).", "r²SCAN runs of the wide cell without a guest, in the DFT code, 2 runs (132 atoms): 116 to 252 s each on 16 vCPUs (AMD EPYC).", "r²SCAN relaxation and single point of a guest at one site, in the DFT code, 5 runs (132 atoms): 611 to 1,229 s each on 16 vCPUs (AMD EPYC, Intel Xeon, Intel Xeon 6975P-C, Intel Xeon Platinum 8488C).", "PBEsol search for the perfect crystal's volume, in the DFT code (3 atoms): 11 s on 8 vCPUs (AMD EPYC).", "PBEsol single points on r²SCAN's structures, in the DFT code, 3 runs (132 atoms): 271 to 1,302 s each on 16 vCPUs (AMD EPYC, Intel Xeon).", "RPBE search for the perfect crystal's volume, in the DFT code (3 atoms): 21 s on 8 vCPUs (AMD EPYC).", "RPBE single points on r²SCAN's structures, in the DFT code, 3 runs (132 atoms): 242 to 598 s each on 16 vCPUs (AMD EPYC, Intel Xeon)."]}